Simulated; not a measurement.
{"series": "Ru clusters on bare WC(0001), ending in W", "what_changes": "the number of atoms", "about": "These values are gathered from the members' own records, and the series may have further members that aren't given here. A pair of members is compared in the methods that have both. The methods disagree on it if two put it in opposite orders, each by more than any stated margin, and it's otherwise too close to tell if one is within that margin. Signs are counted likewise. A percentage is null where the mean size is within the margin. Agreement between methods doesn't show that they're right.", "quantities": [{"quantity": "binding of the last atom, against a lone adatom, in eV", "methods_and_checks": ["Slab DFT in our DFT code, on the lowest flat and heaped clusters that a search with learned potentials and DFT found. Each semilocal method relaxed those, and any hybrid's or VASP's values are single points. A positive binding is a gain. One that breaks or much stretches a bond of the slab counts as reacted, and is used only where no other was found, or where most clusters react. A cluster is heaped if an atom sits on top of others, or stands over 1.2 Å above one and clearly further from the slab, so an upright one counts. Any other is called flat, and can be tilted, puckered or even three-dimensional. Either may be a saddle. This method missed our own marks against measurements. In r²SCAN+rVV10, dimers' binding on metals had a median error of 47% (0.09 eV; always guessing the measured median gives 34%), too strong in 6 of 14, with the right sign in 10 of 11 changes over 0.1 eV. Lone atoms' binding, nearly all on metals, had a median error of 26% (0.53 eV; always guessing the measured median gives 15%), too strong in 21 of 26, with the right sign in 48 of 62 changes over 0.1 eV. Whether the flat cluster of six is the lower gave the observed wetting in 50 of 59 pairs, and wrongly said 'wets' in 9 and 'does not wet' in 0, while guessing that metals alone are wetted gets 50. No nitride, silica or passivated face was among these. The search can miss a form's lowest cluster, and the slab, its mesh or a sheet's cell can be too small. A search of twice the effort from another seed, on 25 random pairs whose surface mostly stays intact, ended over 0.1 eV lower for 8 of 129 structures and as much higher for 1 (by at most 1.2 eV, or 11% of that one's binding against free atoms). It found 6 forms that the first hadn't, and missed 3. With a denser mesh (and a metal one layer thicker) or a wider sheet, the binding per atom of 12 clusters of four against free atoms moved by at most 0.09 eV (2%). Heaped less flat moved by at most 0.11 eV (10% of its mean size), but for one case whose new search missed the lowest heap, by 2.0 eV."], "members": [{"member": "2 atoms", "r²SCAN+rVV10": 0.22, "RPBE": 0.15, "PBEsol": 0.21}, {"member": "3 atoms", "r²SCAN+rVV10": 0.47, "RPBE": 0.28, "PBEsol": 0.45}, {"member": "4 atoms", "note": "Its own record lists doubts.", "r²SCAN+rVV10": 0.27, "RPBE": 0.14, "PBEsol": 0.3}, {"member": "5 atoms", "note": "Its own record lists doubts.", "r²SCAN+rVV10": 0.77, "RPBE": 0.6, "PBEsol": 0.8}, {"member": "6 atoms", "note": "Its own record lists doubts.", "r²SCAN+rVV10": 1.09, "RPBE": 0.87, "PBEsol": 1.08}], "agreement": {"margin": 0.05, "all methods": {"on_each_member's_sign": {"agree": 5, "disagree": 0}, "on_each_pair's_order": {"agree": 9, "disagree": 0, "too_close_to_tell": 1}}, "RPBE against r²SCAN+rVV10": {"on_each_member's_sign": {"agree": 5, "disagree": 0}, "on_each_pair's_order": {"agree": 9, "disagree": 0, "too_close_to_tell": 1}, "mean_difference": -0.156, "mean_absolute_difference_as_percent_of_the_mean_size": 27.7, "mean_absolute_difference_in_changes_between_members_as_percent_of_their_mean_size": 16.1}, "PBEsol against r²SCAN+rVV10": {"on_each_member's_sign": {"agree": 5, "disagree": 0}, "on_each_pair's_order": {"agree": 9, "disagree": 0, "too_close_to_tell": 1}, "mean_difference": 0.004, "mean_absolute_difference_as_percent_of_the_mean_size": 3.5, "mean_absolute_difference_in_changes_between_members_as_percent_of_their_mean_size": 6.2}}}, {"quantity": "energy per atom over the bulk metal, in eV", "methods_and_checks": ["Slab DFT in our DFT code, on the lowest flat and heaped clusters that a search with learned potentials and DFT found. Each semilocal method relaxed those, and any hybrid's or VASP's values are single points. A positive binding is a gain. One that breaks or much stretches a bond of the slab counts as reacted, and is used only where no other was found, or where most clusters react. A cluster is heaped if an atom sits on top of others, or stands over 1.2 Å above one and clearly further from the slab, so an upright one counts. Any other is called flat, and can be tilted, puckered or even three-dimensional. Either may be a saddle. This method missed our own marks against measurements. In r²SCAN+rVV10, dimers' binding on metals had a median error of 47% (0.09 eV; always guessing the measured median gives 34%), too strong in 6 of 14, with the right sign in 10 of 11 changes over 0.1 eV. Lone atoms' binding, nearly all on metals, had a median error of 26% (0.53 eV; always guessing the measured median gives 15%), too strong in 21 of 26, with the right sign in 48 of 62 changes over 0.1 eV. Whether the flat cluster of six is the lower gave the observed wetting in 50 of 59 pairs, and wrongly said 'wets' in 9 and 'does not wet' in 0, while guessing that metals alone are wetted gets 50. No nitride, silica or passivated face was among these. The search can miss a form's lowest cluster, and the slab, its mesh or a sheet's cell can be too small. A search of twice the effort from another seed, on 25 random pairs whose surface mostly stays intact, ended over 0.1 eV lower for 8 of 129 structures and as much higher for 1 (by at most 1.2 eV, or 11% of that one's binding against free atoms). It found 6 forms that the first hadn't, and missed 3. With a denser mesh (and a metal one layer thicker) or a wider sheet, the binding per atom of 12 clusters of four against free atoms moved by at most 0.09 eV (2%). Heaped less flat moved by at most 0.11 eV (10% of its mean size), but for one case whose new search missed the lowest heap, by 2.0 eV."], "members": [{"member": "2 atoms", "r²SCAN+rVV10": 0.59, "RPBE": 0.36, "PBEsol": 0.64}, {"member": "3 atoms", "r²SCAN+rVV10": 0.47, "RPBE": 0.29, "PBEsol": 0.52}, {"member": "4 atoms", "note": "Its own record lists doubts.", "r²SCAN+rVV10": 0.46, "RPBE": 0.29, "PBEsol": 0.5}, {"member": "5 atoms", "note": "Its own record lists doubts.", "r²SCAN+rVV10": 0.35, "RPBE": 0.2, "PBEsol": 0.39}, {"member": "6 atoms", "note": "Its own record lists doubts.", "r²SCAN+rVV10": 0.23, "RPBE": 0.1, "PBEsol": 0.27}], "agreement": {"margin": 0.04, "all methods": {"on_each_member's_sign": {"agree": 5, "disagree": 0}, "on_each_pair's_order": {"agree": 9, "disagree": 0, "too_close_to_tell": 1}}, "RPBE against r²SCAN+rVV10": {"on_each_member's_sign": {"agree": 5, "disagree": 0}, "on_each_pair's_order": {"agree": 9, "disagree": 0, "too_close_to_tell": 1}, "mean_difference": -0.172, "mean_absolute_difference_as_percent_of_the_mean_size": 41.0, "mean_absolute_difference_in_changes_between_members_as_percent_of_their_mean_size": 27.4}, "PBEsol against r²SCAN+rVV10": {"on_each_member's_sign": {"agree": 5, "disagree": 0}, "on_each_pair's_order": {"agree": 9, "disagree": 0, "too_close_to_tell": 1}, "mean_difference": 0.044, "mean_absolute_difference_as_percent_of_the_mean_size": 10.5, "mean_absolute_difference_in_changes_between_members_as_percent_of_their_mean_size": 3.6}}}, {"quantity": "heaped less flat, for the whole cluster (positive if flat is lower), in eV", "methods_and_checks": ["Slab DFT in our DFT code, on the lowest flat and heaped clusters that a search with learned potentials and DFT found. Each semilocal method relaxed those, and any hybrid's or VASP's values are single points. A positive binding is a gain. One that breaks or much stretches a bond of the slab counts as reacted, and is used only where no other was found, or where most clusters react. A cluster is heaped if an atom sits on top of others, or stands over 1.2 Å above one and clearly further from the slab, so an upright one counts. Any other is called flat, and can be tilted, puckered or even three-dimensional. Either may be a saddle. This method missed our own marks against measurements. In r²SCAN+rVV10, dimers' binding on metals had a median error of 47% (0.09 eV; always guessing the measured median gives 34%), too strong in 6 of 14, with the right sign in 10 of 11 changes over 0.1 eV. Lone atoms' binding, nearly all on metals, had a median error of 26% (0.53 eV; always guessing the measured median gives 15%), too strong in 21 of 26, with the right sign in 48 of 62 changes over 0.1 eV. Whether the flat cluster of six is the lower gave the observed wetting in 50 of 59 pairs, and wrongly said 'wets' in 9 and 'does not wet' in 0, while guessing that metals alone are wetted gets 50. No nitride, silica or passivated face was among these. The search can miss a form's lowest cluster, and the slab, its mesh or a sheet's cell can be too small. A search of twice the effort from another seed, on 25 random pairs whose surface mostly stays intact, ended over 0.1 eV lower for 8 of 129 structures and as much higher for 1 (by at most 1.2 eV, or 11% of that one's binding against free atoms). It found 6 forms that the first hadn't, and missed 3. With a denser mesh (and a metal one layer thicker) or a wider sheet, the binding per atom of 12 clusters of four against free atoms moved by at most 0.09 eV (2%). Heaped less flat moved by at most 0.11 eV (10% of its mean size), but for one case whose new search missed the lowest heap, by 2.0 eV."], "members": [{"member": "4 atoms", "note": "Its own record lists doubts.", "r²SCAN+rVV10": 2.34, "RPBE": 2.25, "PBEsol": 2.67}, {"member": "5 atoms", "note": "Its own record lists doubts.", "r²SCAN+rVV10": 2.7, "RPBE": 2.57, "PBEsol": 2.91}, {"member": "6 atoms", "note": "Its own record lists doubts.", "r²SCAN+rVV10": 2.99, "RPBE": 2.85, "PBEsol": 3.16}], "agreement": {"margin": 0.05, "all methods": {"on_each_member's_sign": {"agree": 3, "disagree": 0}, "on_each_pair's_order": {"agree": 3, "disagree": 0}}, "RPBE against r²SCAN+rVV10": {"on_each_member's_sign": {"agree": 3, "disagree": 0}, "on_each_pair's_order": {"agree": 3, "disagree": 0}, "mean_difference": -0.12, "mean_absolute_difference_as_percent_of_the_mean_size": 4.5, "mean_absolute_difference_in_changes_between_members_as_percent_of_their_mean_size": 7.7}, "PBEsol against r²SCAN+rVV10": {"on_each_member's_sign": {"agree": 3, "disagree": 0}, "on_each_pair's_order": {"agree": 3, "disagree": 0}, "mean_difference": 0.237, "mean_absolute_difference_as_percent_of_the_mean_size": 8.8, "mean_absolute_difference_in_changes_between_members_as_percent_of_their_mean_size": 24.6}}}]}